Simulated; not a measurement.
{"formula": "Sr4Sb2O", "space_group": "I4/mmm", "property": "phonon spectrum", "method": {"name": "harmonic phonons by finite displacements in r²SCAN+rVV10", "program": "Our DFT code for the forces and phonopy 4.13 for the interpolation, with our own scripts for the force constants and sums", "known_error": "In our tests of r²SCAN, 11 of 136 crystals with a measured structure had an imaginary mode, and in 7 crystals whose lowest mode was at 20i to 73i cm⁻¹, VASP's lay within 9 cm⁻¹ of it."}, "notes": ["The force constants are from frozen waves at 4 distinct wavevectors, on a superlattice that is at least 9 Å across.", "The LO–TO splitting is from Born charges and ε∞ found by perturbation theory in our DFT code with r²SCAN.", "The optical frequencies at Γ are without the shift of the longitudinal modes.", "The zone's boundary is listed only where a wave doubles the cell.", "The dispersion's lines are in the reciprocal axes of the conventional cell, and run from Γ up to the wave that doubles the primitive cell. A point with * is interpolated, which is least sure for the lowest branches, and can make a real mode imaginary. At ζ = 0 the longitudinal modes have their shift for that direction. On a superlattice under 10 Å across, a low mode with * can be off by half or more, as one was in our test of HfVGe. A mode with * that lies below the lowest calculated one may be the interpolation's own error.", "A negative frequency is an imaginary one.", "Wavevectors q are in the reciprocal axes of the conventional cell.", "The values leave out spin–orbit coupling.", "The remaining notes are on the crystal's structure and ground state.", "The gap in r²SCAN+rVV10 is typically 20 to 30% too narrow, by our tests.", "With spin–orbit coupling a gap in r²SCAN+rVV10 is usually too narrow, so it needn't be nearer the real one than the gap without."], "caution": "Some of these results are doubtful; see the notes after them.", "structure": {"cell": {"a": 4.957, "c": 17.214}, "sites": [["Sr", "4c", 0, 0.5, 0], ["Sr", "4e", 0, 0, 0.1682], ["Sb", "4e", 0, 0, 0.362], ["O", "2a", 0, 0, 0]], "relaxed_in": "r²SCAN+rVV10", "starting_structure": "a guess, made by putting other elements into another crystal's structure, and relaxing or resizing it with learned potentials"}, "values": {"has_imaginary_modes": true, "most_imaginary_frequency_cm-1": -34, "most_imaginary_at": "q = (1/2, 0, 1/2)", "highest_frequency_cm-1": 405, "optical_frequencies_at_gamma_cm-1": [8, 72, 72, 87, 87, 95, 102, 102, 103, 103, 111, 125, 128, 161, 161, 218, 308, 308], "highest_longitudinal_frequency_at_gamma_cm-1": 348, "frequencies_at_zone_boundary_cm-1": {"q = (1/2, 0, 1/2)": [-34, 69, 74, 75, 75, 78, 84, 86, 96, 105, 115, 120, 121, 125, 139, 140, 146, 178, 188, 315, 405], "q = (0, 0, 1)": [34, 34, 58, 61, 61, 78, 94, 94, 95, 97, 97, 99, 104, 104, 120, 157, 161, 161, 244, 309, 309], "q = (1/2, 1/2, 0)": [59, 63, 69, 74, 75, 80, 86, 90, 92, 101, 105, 105, 116, 119, 126, 129, 172, 175, 224, 394, 394]}, "dispersion_cm-1": {"(ζ, 0, 0)": {"ζ = 0": [0, 0, 0, 8, 72, 72, 87, 90, 95, 102, 102, 103, 111, 125, 128, 129, 161, 169, 218, 308, 348], "ζ = 1/4*": [-28, 41, 43, 68, 76, 81, 87, 89, 96, 98, 105, 109, 116, 124, 129, 143, 153, 176, 202, 312, 378], "ζ = 1/2*": [-35, 68, 74, 75, 77, 81, 84, 86, 95, 106, 109, 119, 125, 126, 139, 140, 146, 178, 187, 315, 405], "ζ = 7/12*": [-35, 64, 70, 76, 79, 81, 82, 89, 96, 104, 107, 120, 122, 127, 139, 143, 146, 182, 185, 314, 400], "ζ = 3/4*": [-19, 53, 59, 61, 69, 88, 91, 92, 94, 96, 97, 110, 118, 120, 133, 145, 154, 174, 208, 312, 367], "ζ = 1": [34, 34, 58, 61, 61, 78, 94, 94, 95, 97, 97, 99, 104, 104, 120, 157, 161, 161, 244, 309, 309]}, "(ζ, ζ, 0)": {"ζ = 0": [0, 0, 0, 8, 72, 72, 87, 90, 95, 102, 102, 103, 111, 125, 128, 129, 161, 169, 218, 308, 348], "ζ = 1/8*": [-20, 29, 30, 51, 75, 84, 87, 87, 93, 100, 104, 109, 113, 122, 128, 138, 156, 175, 210, 321, 356], "ζ = 1/4*": [19, 53, 55, 78, 84, 84, 85, 89, 91, 100, 105, 105, 120, 123, 128, 141, 154, 191, 193, 351, 374], "ζ = 3/8*": [48, 65, 70, 74, 76, 83, 84, 89, 96, 101, 103, 105, 119, 123, 128, 128, 167, 178, 215, 381, 389], "ζ = 1/2": [59, 63, 69, 74, 75, 80, 86, 90, 92, 101, 105, 105, 116, 119, 126, 129, 172, 175, 224, 394, 394]}, "(0, 0, ζ)": {"ζ = 0": [0, 0, 0, 72, 72, 83, 87, 87, 95, 102, 102, 103, 103, 111, 125, 159, 161, 161, 245, 308, 308], "ζ = 1/4*": [12, 12, 20, 70, 70, 81, 88, 88, 95, 102, 102, 103, 103, 112, 123, 158, 161, 161, 245, 308, 308], "ζ = 1/2*": [22, 22, 39, 67, 67, 78, 90, 90, 95, 100, 100, 103, 103, 111, 119, 158, 161, 161, 245, 309, 309], "ζ = 3/4*": [30, 30, 53, 63, 63, 77, 93, 93, 95, 99, 99, 104, 104, 105, 119, 157, 161, 161, 244, 309, 309], "ζ = 1": [34, 34, 58, 61, 61, 78, 94, 94, 95, 97, 97, 99, 104, 104, 120, 157, 161, 161, 244, 309, 309]}}, "density_of_states": {"bin_width_cm-1": 25, "percent_of_modes": [1, 3, 13, 25, 22, 11, 4, 6, 2, 0, 0, 0, 2, 2, 2, 3, 1], "percent_imaginary": 2.3}, "mean_frequency_cm-1": null, "zero_point_energy_meV_per_atom": null, "vibrational_entropy_J_per_K_mol_atoms": null, "isochoric_heat_capacity_J_per_K_mol_atoms": null}, "ground_state": {"method": "r²SCAN+rVV10", "program": "our DFT code", "energy_above_hull_meV_per_atom": 0, "magnetic_order": "none"}, "notes_on_the_results": {"notes": ["There are imaginary modes at 1 of the 4 wavevectors that were calculated. The lowest calculated mode is 34i cm⁻¹ at q = (1/2, 0, 1/2). It has 42% of its kinetic energy on Sr, 36% on O and 22% on Sb. O moves furthest. So the crystal would distort at 0 K, unless zero-point motion prevents it. Heat can make such a structure stable, which harmonic phonons can't show.", "The sums over the modes don't count as values, since they need every mode to be real. With every imaginary mode, which is 2.3% of all, taken as a real one of the same size, the sums over the zone give a mean frequency of 130 cm⁻¹, a zero-point energy of 24.1 meV per atom, and at 298 K an entropy of 41.7 and a heat capacity of 23.9 J/(K·mol of atoms). The lowest gap in the spectrum runs from 245 to 308 cm⁻¹.", "The remaining notes are on the crystal's structure and ground state.", "The crystal's relaxation began in space group I4mm with 7 atoms in the primitive cell, and ended within 0.03 Å of the higher symmetry of space group I4/mmm."]}, "run_times": {"this_property": ["Our DFT code, r²SCAN+rVV10 single point (7 atoms, 200 k-points): 15 s on 4 vCPUs (AMD EPYC).", "Our DFT code, r²SCAN+rVV10 single point, 24 runs: from 12 s (7 atoms, 200 k-points) to 29 s (14 atoms, 100 k-points) on 16 vCPUs, summing to 8.1 min.", "Our DFT code, r²SCAN DFPT permittivity and Born charges with their ground state (7 atoms, 100 k-points, further k-points of its own for the field's response): 24 s on 16 vCPUs (AMD EPYC).", "phonopy, phonon spectrum and thermal properties from given force constants (7 atoms): 2 s on 4 vCPUs (AMD EPYC).", "phonopy, phonon density of states from given force constants (7 atoms): 1 s on 4 vCPUs (AMD EPYC).", "phonopy, phonon dispersion from given force constants (7 atoms): 1 s on 4 vCPUs (AMD EPYC).", "Together these used 2.3 vCPU-hours."]}}